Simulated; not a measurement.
{"material": "P6/mmm TaB₂(0001) on R-3 ZnSnF₆(01-12)", "family": "metals on semiconductors and insulators", "design": {"substrate": "ZnSnF6", "film": "TaB2", "fit": 1}, "method": "One abrupt interface between two stoichiometric slabs in vacuum, at 0 K, with the film strained to the substrate. Indices are on the axes of each space group's standard setting. Each crystal was relaxed beforehand in r²SCAN+rVV10 in VASP. The learned potential PET-MAD ranked its faces and endings, and with D3 chose the arrangement, and but for magnetic metals and some other magnets set the film's thinning and inner displacements and each slab's far face, which DFT holds as they are. r²SCAN+rVV10 in our DFT code (PAW, 480 eV, dipole correction) relaxed up to 6 Å on each side of the interface, and the same atoms of each slab alone, for up to three pairs of endings. The values are those of the pair with the highest work of separation less the cost of its two cuts, which is the potential's less what the bare slabs gain in DFT. Band edges are those of the unstrained bulk crystals in HSE06, plus any spin–orbit shift from r²SCAN in VASP, lined up by the atoms' potentials in each slab's middle, and followed to the interface along any field there.", "check_against_measurements": {"summary": "The barriers were compared with published measurements on 249 pairs, whatever face was measured and with a pair's two barriers related by its measured gap, and were 0.45 eV off for electrons and 0.53 for holes (root mean square), with the largest misses on wide gaps. Their differences between two substrates under one metal beat predicting none, though for electrons only narrowly without the gaps of over 5 eV, but those between two metals on one substrate didn't: they were 0.44 eV off against 0.38, though 70% of those measured at 0.2 eV or more had the right sign. The works were compared with those of 62 pairs, mostly from liquid drops on ceramics or glass and then raised by 28% (the median by which the solid metals' calculated surface energies exceed their liquids' measured surface tensions), and were 0.76 J/m² too high on average, most of all on nitrides, SiC and diamond, and their differences were worse than predicting none (1.04 against 0.54 J/m²). The dipole is unchecked. Where two metals' barriers were calculated to differ by 0.65 eV or more, the measured difference was typically a third of that, so a ranking of metals is the calculation's, and may not hold in real contacts. The 25 electron barriers that were calculated at 0.6 eV or less, with 1.5 eV or more for holes, were 0.5 eV too low on average. About a fifth of the library was added after this comparison: most of its magnets, ordered alloys and semimetals, every crystal of over 24 atoms, and those with Pr, Nd or a noble gas. Eleven electron barriers with those metals, seven of them Cr's, were then 0.77 eV off, or 0.43 without Cr on BN, which was 2.2 eV too low. Three more were stopped unfinished.", "properties": {"electron barrier": {"bar": "missed, with an error in a change of substrate of 0.63 eV, against a bar of 0.40 and 1.31 for predicting no change", "least_change_taken_as_resolved": "0.65 eV"}, "hole barrier": {"bar": "missed, with an error in a change of substrate of 0.80 eV, against a bar of 0.40 and 1.71 for predicting no change", "least_change_taken_as_resolved": "0.8 eV"}}, "failed": {"a barrier's change between two metals on one substrate": "an error of 0.44 eV, against a bar of 0.40 and 0.38 for predicting no change", "work of separation": "an error in a change of 1.04 J/m², against a bar of 0.45 and 0.54 for predicting no change"}}, "known_limit": "Against measurements of liquid metals on crystals with a gap, this method's works of separation did worse than predicting no change. They are those of ideal, clean faces, and can be many times the measured ones, above all on diamond, SiC and nitrides. Our DFT code often warns that a k-mesh, which is shifted off Γ, lacks the crystal's symmetry. For 107 bulk crystals with that warning, the HSE06 gaps were within 0.1 eV of VASP's. Its effect on the slabs is untested.", "warnings": ["Nothing tests how far the two crystals would react in time, or whether this interface could be grown. Other faces, endings or oxygen contents can give very different values."], "caution": "Some of these results are doubtful; see the notes after them.", "substrate": {"formula": "ZnSnF6", "space_group": "R-3", "lattice_lengths_A": [5.0, 5.0, 13.991], "face": "(01-12)", "cells_in_the_ending": 1, "outer_planes_before_relaxing": "F, F₂ at 1.3 Å, ZnSn at 1.8 Å, F₂ at 2.4 Å (the cut goes through a plane of F₂, and leaves it partly filled, with F)", "on_the_relaxed_bare_face": "each element's outermost atom lies at a depth of 0.0 Å for F, 1.7 Å for Sn and 2.0 Å for Zn", "hse06_gap_eV": 6.33, "r2scan_rvv10_gap_without_spin_orbit_coupling_eV": 4.55, "spin_orbit_coupling_included": true, "bare_ionisation_energy_eV": 11.96, "bare_electron_affinity_eV": 5.64}, "film": {"formula": "TaB2", "space_group": "P6/mmm", "lattice_lengths_A": [3.082, 3.082, 3.31], "face": "(0001)", "cells_in_the_ending": 1, "outer_planes_before_relaxing": "Ta, B₂ at 1.7 Å", "on_the_relaxed_bare_face": "each element's outermost atom lies at a depth of 0.0 Å for Ta and 1.5 Å for B", "note": "The lattice lengths are the unstrained crystal's, and the bare levels the strained film's.", "bare_work_function_eV": 4.9}, "fit": "10 cells of TaB₂(0001) on 3 of ZnSnF₆(01-12), with [1-100] along [01-1-1], in 82.3 Å² and 240 atoms; the film is strained by +2.8% and −2.7% in the plane and +0.1% along its normal", "values": {"electron_barrier_eV": 0.18, "hole_barrier_eV": 6.15, "work_of_separation_J_per_m2": 2.42, "shortest_distance_across_A": 2.0, "interface_dipole_eV": -0.92}, "standard_errors": {"electron_barrier_eV": 0.2, "hole_barrier_eV": 0.2, "interface_dipole_eV": 0.2}, "definitions": {"electron_barrier_eV": "The substrate's conduction edge less the Fermi level.", "hole_barrier_eV": "The Fermi level less the substrate's valence edge.", "work_of_separation_J_per_m2": "The energy to part the interface into two relaxed slabs, with the film still strained.", "shortest_distance_across_A": "The shortest distance between an atom of the substrate and one of the film.", "interface_dipole_eV": "How far joining raises the film's levels against the substrate's, from where a common vacuum level puts them.", "standard_errors": "Rough allowances for tied endings, a field in a slab, charge in r²SCAN's bands or a semimetal's gap on the k-mesh. They aren't statistical, and leave out the method's own error."}, "search": ["the learned potential PET-MAD, with D3's dispersion, relaxed 32 placings of 2 pairs of endings, and has a work of separation of 2.72 J/m² for this one", "ZnSnF₆ ends, before relaxing and in one cell of its face, in F, F₂ at 1.3 Å, ZnSn at 1.8 Å, F₂ at 2.4 Å (the cut goes through a plane of F₂, and leaves it partly filled, with F)", "TaB₂ ends, before relaxing and in one cell of its face, in Ta, B₂ at 1.7 Å"], "other_endings": [], "bonding": "shortest distance across 2.00 Å (Ta–F, the film's atom first); contacts within 1.17 times their covalent radii and 0.7 Å of both atoms' shortest: Ta–F 18.2 per nm² at 2.00–2.32 Å, Ta–Zn 2.4 per nm² at 2.66–2.75 Å", "structure": {"cell_A": [[0.0, 5.485, 0.0], [-15.0, 0.0, 0.0], [0.0, 0.0, 44.8]], "symbols": "F F F Zn Sn F F F F F F Zn Sn F F F F F F Zn Sn F F F F F F Zn Sn F F F F F F Zn Sn F F F F F F Zn Sn F F F F F F Zn Sn F F F F F F Zn Sn F F F F F F Zn Sn F F F F F F Zn Sn F F F F F F Zn Sn F F F F F F Zn Sn F F F F F F Zn Sn F F F F F F Zn Sn F F F F F F Zn Sn F F F B B Ta B B Ta B B Ta B B Ta B B Ta B B Ta B B Ta B B Ta B B Ta B B Ta B B Ta B B Ta B B Ta B B Ta B B Ta B B Ta B B Ta B B Ta B B Ta B B Ta B B Ta B B Ta B B Ta B B Ta B B Ta B B Ta B B Ta B B Ta B B Ta B B Ta B B Ta B B Ta B B Ta B B Ta B B Ta B B Ta B B Ta B B Ta B B Ta B B Ta", "substrate_atoms": 120, "positions_from_the_learned_potential_A": [[-6.79, 4.76, 6.79], [-8.51, 2.9, 8.04], [-9.15, 0.16, 8.1], [-4.99, 1.8, 8.73], [-7.52, 4.57, 8.53], [-5.96, 3.46, 9.11], [-6.63, 0.79, 9.12], [-8.17, 4.37, 10.4], [-9.21, 1.62, 10.55], [-5.87, 5.19, 11.78], [-6.59, 2.42, 11.78], [-7.5, 4.13, 12.34], [-5.0, 1.39, 12.34], [-8.39, 0.37, 12.88], [-9.13, 3.08, 12.88], [-5.74, 1.16, 14.16], [-6.76, 3.89, 14.19], [-8.37, 1.98, 15.47], [-9.11, 4.69, 15.48], [-5.0, 0.93, 16.02], [-7.5, 3.67, 16.02], [-5.89, 2.65, 16.56], [-6.63, 5.36, 16.56], [-8.24, 3.44, 17.84], [-9.26, 0.69, 17.88], [-5.87, 4.26, 19.15], [-6.61, 1.48, 19.16], [-7.48, 3.28, 19.64], [-5.01, 0.46, 19.65], [-8.36, 5.0, 20.21], [-9.01, 2.13, 20.35], [-5.85, 0.08, 21.42], [-7.14, 3.29, 21.75], [-8.21, 5.03, 24.56], [-9.63, 3.07, 22.95], [-10.25, 3.97, 24.49], [-8.22, 1.55, 22.52], [-5.54, 5.4, 24.63], [-6.58, 2.97, 24.56], [-8.55, 1.8, 25.3], [-1.79, 4.76, 6.79], [-3.51, 2.9, 8.04], [-4.15, 0.16, 8.1], [-14.99, 1.8, 8.73], [-2.52, 4.57, 8.53], [-0.96, 3.46, 9.11], [-1.63, 0.79, 9.12], [-3.17, 4.37, 10.4], [-4.21, 1.62, 10.55], [-0.87, 5.19, 11.78], [-1.59, 2.42, 11.78], [-2.5, 4.13, 12.34], [-0.0, 1.39, 12.34], [-3.39, 0.37, 12.88], [-4.13, 3.08, 12.88], [-0.74, 1.16, 14.16], [-1.76, 3.89, 14.19], [-3.37, 1.98, 15.47], [-4.11, 4.69, 15.48], [-0.0, 0.93, 16.02], [-2.5, 3.67, 16.02], [-0.89, 2.65, 16.56], [-1.63, 5.36, 16.56], [-3.24, 3.44, 17.84], [-4.26, 0.69, 17.88], [-0.87, 4.26, 19.15], [-1.61, 1.48, 19.16], [-2.48, 3.24, 19.67], [-0.01, 0.44, 19.66], [-3.37, 4.98, 20.21], [-4.06, 2.1, 20.3], [-0.65, 0.21, 21.59], [-1.87, 3.24, 21.61], [-3.85, 4.74, 22.85], [-5.07, 2.14, 22.63], [-5.63, 4.01, 22.97], [-3.14, 1.36, 22.77], [-2.1, 5.4, 24.63], [-1.25, 2.9, 24.57], [-3.79, 2.58, 24.69], [-11.79, 4.76, 6.79], [-13.51, 2.9, 8.04], [-14.15, 0.16, 8.1], [-9.99, 1.8, 8.73], [-12.52, 4.57, 8.53], [-10.96, 3.46, 9.11], [-11.63, 0.79, 9.12], [-13.17, 4.37, 10.4], [-14.21, 1.62, 10.55], [-10.87, 5.19, 11.78], [-11.59, 2.42, 11.78], [-12.5, 4.13, 12.34], [-10.0, 1.39, 12.34], [-13.39, 0.37, 12.88], [-14.13, 3.08, 12.88], [-10.74, 1.16, 14.16], [-11.76, 3.89, 14.19], [-13.37, 1.98, 15.47], [-14.11, 4.69, 15.48], [-10.0, 0.93, 16.02], [-12.5, 3.67, 16.02], [-10.89, 2.65, 16.56], [-11.63, 5.36, 16.56], [-13.24, 3.44, 17.84], [-14.26, 0.69, 17.88], [-10.87, 4.26, 19.15], [-11.61, 1.48, 19.16], [-12.52, 3.24, 19.65], [-10.02, 0.45, 19.66], [-13.37, 4.97, 20.28], [-14.12, 2.09, 20.27], [-10.46, 0.4, 21.58], [-11.87, 2.97, 21.5], [-14.53, 4.94, 24.57], [-14.28, 3.25, 22.6], [-0.88, 4.2, 23.05], [-12.97, 1.64, 22.66], [-11.41, 0.16, 24.53], [-12.36, 2.84, 24.49], [-14.31, 1.72, 25.35], [-9.83, 4.47, 38.01], [-11.33, 3.57, 38.01], [-9.83, 2.64, 36.38], [-9.84, 4.47, 34.75], [-11.34, 3.57, 34.75], [-9.83, 2.65, 33.11], [-9.84, 4.47, 31.45], [-11.34, 3.56, 31.45], [-9.83, 2.64, 29.8], [-9.83, 4.48, 28.19], [-11.35, 3.59, 28.2], [-9.83, 2.65, 26.75], [-12.83, 4.47, 38.01], [-14.33, 3.57, 38.01], [-12.83, 2.64, 36.38], [-12.84, 4.47, 34.75], [-14.34, 3.57, 34.75], [-12.84, 2.65, 33.11], [-12.84, 4.47, 31.45], [-14.34, 3.56, 31.45], [-12.84, 2.64, 29.8], [-12.84, 4.47, 28.15], [-14.33, 3.55, 28.14], [-12.76, 2.68, 26.55], [-11.33, 1.72, 38.01], [-12.83, 0.82, 38.01], [-11.33, 5.39, 36.38], [-11.34, 1.73, 34.75], [-12.84, 0.82, 34.75], [-11.33, 5.39, 33.11], [-11.34, 1.73, 31.45], [-12.84, 0.82, 31.45], [-11.34, 5.39, 29.8], [-11.35, 1.72, 28.16], [-12.85, 0.83, 28.13], [-11.33, 5.37, 26.61], [-0.83, 4.47, 38.01], [-2.33, 3.57, 38.01], [-0.83, 2.64, 36.38], [-0.84, 4.47, 34.75], [-2.34, 3.57, 34.75], [-0.83, 2.65, 33.11], [-0.84, 4.47, 31.45], [-2.34, 3.56, 31.45], [-0.83, 2.64, 29.79], [-0.83, 4.47, 28.14], [-2.34, 3.57, 28.17], [-0.86, 2.69, 26.56], [-14.33, 1.72, 38.01], [-0.83, 0.82, 38.01], [-14.33, 5.39, 36.38], [-14.34, 1.73, 34.75], [-0.84, 0.82, 34.75], [-14.34, 5.39, 33.11], [-14.34, 1.73, 31.45], [-0.84, 0.82, 31.45], [-14.34, 5.4, 29.79], [-14.33, 1.73, 28.14], [-0.83, 0.82, 28.11], [-14.33, 5.33, 26.53], [-3.83, 4.47, 38.01], [-5.33, 3.57, 38.01], [-3.83, 2.64, 36.38], [-3.84, 4.47, 34.75], [-5.34, 3.57, 34.75], [-3.83, 2.65, 33.11], [-3.84, 4.47, 31.45], [-5.34, 3.56, 31.45], [-3.83, 2.64, 29.8], [-3.84, 4.47, 28.19], [-5.34, 3.57, 28.17], [-3.84, 2.68, 26.61], [-2.33, 1.72, 38.01], [-3.83, 0.82, 38.01], [-2.33, 5.39, 36.38], [-2.34, 1.73, 34.75], [-3.84, 0.82, 34.75], [-2.33, 5.39, 33.11], [-2.34, 1.73, 31.45], [-3.84, 0.82, 31.45], [-2.33, 5.4, 29.8], [-2.33, 1.73, 28.13], [-3.84, 0.83, 28.15], [-2.35, 5.35, 26.61], [-6.83, 4.47, 38.01], [-8.33, 3.57, 38.01], [-6.83, 2.64, 36.38], [-6.84, 4.47, 34.75], [-8.34, 3.57, 34.75], [-6.83, 2.65, 33.11], [-6.84, 4.47, 31.45], [-8.34, 3.56, 31.45], [-6.83, 2.64, 29.8], [-6.84, 4.47, 28.15], [-8.32, 3.57, 28.18], [-6.83, 2.69, 26.56], [-5.33, 1.72, 38.01], [-6.83, 0.82, 38.01], [-5.33, 5.39, 36.38], [-5.34, 1.73, 34.75], [-6.84, 0.82, 34.75], [-5.33, 5.39, 33.11], [-5.34, 1.73, 31.45], [-6.84, 0.82, 31.45], [-5.34, 5.4, 29.8], [-5.34, 1.73, 28.14], [-6.83, 0.82, 28.13], [-5.33, 5.37, 26.58], [-8.33, 1.72, 38.01], [-9.83, 0.82, 38.01], [-8.33, 5.39, 36.38], [-8.34, 1.73, 34.75], [-9.84, 0.82, 34.75], [-8.33, 5.39, 33.11], [-8.34, 1.73, 31.45], [-9.84, 0.82, 31.45], [-8.33, 5.39, 29.81], [-8.31, 1.71, 28.18], [-9.83, 0.81, 28.17], [-8.36, 5.34, 26.55]], "relaxed_positions_A": [[-6.79, 4.76, 6.79], [-8.51, 2.9, 8.04], [-9.15, 0.16, 8.1], [-4.99, 1.8, 8.73], [-7.52, 4.57, 8.53], [-5.96, 3.46, 9.11], [-6.63, 0.79, 9.12], [-8.17, 4.37, 10.4], [-9.21, 1.62, 10.55], [-5.87, 5.19, 11.78], [-6.59, 2.42, 11.78], [-7.5, 4.13, 12.34], [-5.0, 1.39, 12.34], [-8.39, 0.37, 12.88], [-9.13, 3.08, 12.88], [-5.74, 1.16, 14.16], [-6.76, 3.89, 14.19], [-8.37, 1.98, 15.47], [-9.11, 4.69, 15.48], [-5.0, 0.93, 16.02], [-7.5, 3.67, 16.02], [-5.89, 2.65, 16.56], [-6.63, 5.36, 16.56], [-8.24, 3.44, 17.84], [-9.26, 0.69, 17.88], [-5.87, 4.26, 19.15], [-6.61, 1.48, 19.16], [-7.49, 3.26, 19.71], [-5.02, 0.46, 19.67], [-8.37, 4.98, 20.17], [-9.04, 2.13, 20.28], [-5.83, 0.05, 21.42], [-7.12, 3.33, 21.76], [-8.28, 5.0, 24.51], [-9.56, 2.98, 23.05], [-10.3, 3.98, 24.49], [-7.96, 1.63, 22.81], [-5.54, 5.39, 24.53], [-6.64, 2.88, 24.44], [-8.55, 1.76, 25.3], [-1.79, 4.76, 6.79], [-3.51, 2.9, 8.04], [-4.15, 0.16, 8.1], [-14.99, 1.8, 8.73], [-2.52, 4.57, 8.53], [-0.96, 3.46, 9.11], [-1.63, 0.79, 9.12], [-3.17, 4.37, 10.4], [-4.21, 1.62, 10.55], [-0.87, 5.19, 11.78], [-1.59, 2.42, 11.78], [-2.5, 4.13, 12.34], [0.0, 1.39, 12.34], [-3.39, 0.37, 12.88], [-4.13, 3.08, 12.88], [-0.74, 1.16, 14.16], [-1.76, 3.89, 14.19], [-3.37, 1.98, 15.47], [-4.11, 4.69, 15.48], [0.0, 0.93, 16.02], [-2.5, 3.67, 16.02], [-0.89, 2.65, 16.56], [-1.63, 5.36, 16.56], [-3.24, 3.44, 17.84], [-4.26, 0.69, 17.88], [-0.87, 4.26, 19.15], [-1.61, 1.48, 19.16], [-2.47, 3.23, 19.75], [-0.02, 0.45, 19.69], [-3.36, 4.99, 20.16], [-4.1, 2.13, 20.2], [-0.62, 0.23, 21.59], [-1.83, 3.26, 21.62], [-3.78, 4.76, 22.76], [-5.06, 2.16, 22.54], [-5.53, 4.01, 23.02], [-3.13, 1.38, 22.88], [-2.06, 5.38, 24.55], [-1.27, 2.84, 24.52], [-3.86, 2.67, 24.6], [-11.79, 4.76, 6.79], [-13.51, 2.9, 8.04], [-14.15, 0.16, 8.1], [-9.99, 1.8, 8.73], [-12.52, 4.57, 8.53], [-10.96, 3.46, 9.11], [-11.63, 0.79, 9.12], [-13.17, 4.37, 10.4], [-14.21, 1.62, 10.55], [-10.87, 5.19, 11.78], [-11.59, 2.42, 11.78], [-12.5, 4.13, 12.34], [-10.0, 1.39, 12.34], [-13.39, 0.37, 12.88], [-14.13, 3.08, 12.88], [-10.74, 1.16, 14.16], [-11.76, 3.89, 14.19], [-13.37, 1.98, 15.47], [-14.11, 4.69, 15.48], [-10.0, 0.93, 16.02], [-12.5, 3.67, 16.02], [-10.89, 2.65, 16.56], [-11.63, 5.36, 16.56], [-13.24, 3.44, 17.84], [-14.26, 0.69, 17.88], [-10.87, 4.26, 19.15], [-11.61, 1.48, 19.16], [-12.48, 3.23, 19.71], [-10.02, 0.47, 19.7], [-13.39, 4.96, 20.22], [-14.13, 2.13, 20.2], [-10.58, 0.32, 21.55], [-11.83, 2.92, 21.53], [-14.5, 4.94, 24.52], [-14.27, 3.22, 22.57], [-0.84, 4.2, 23.09], [-12.94, 1.62, 22.73], [-11.36, 0.18, 24.5], [-12.33, 2.86, 24.42], [-14.29, 1.73, 25.32], [-9.84, 4.46, 38.01], [-11.34, 3.56, 38.01], [-9.84, 2.64, 36.38], [-9.84, 4.47, 34.75], [-11.34, 3.56, 34.75], [-9.84, 2.64, 33.11], [-9.84, 4.47, 31.45], [-11.34, 3.56, 31.45], [-9.84, 2.64, 29.8], [-9.83, 4.48, 28.16], [-11.36, 3.6, 28.2], [-9.85, 2.64, 26.74], [-12.84, 4.46, 38.01], [-14.34, 3.56, 38.01], [-12.84, 2.64, 36.38], [-12.84, 4.47, 34.75], [-14.34, 3.56, 34.75], [-12.84, 2.64, 33.11], [-12.84, 4.47, 31.45], [-14.34, 3.56, 31.45], [-12.85, 2.64, 29.81], [-12.86, 4.47, 28.11], [-14.34, 3.53, 28.1], [-12.76, 2.67, 26.55], [-11.34, 1.72, 38.01], [-12.84, 0.82, 38.01], [-11.34, 5.38, 36.38], [-11.34, 1.72, 34.75], [-12.84, 0.82, 34.75], [-11.34, 5.39, 33.11], [-11.34, 1.73, 31.45], [-12.84, 0.82, 31.45], [-11.34, 5.39, 29.82], [-11.36, 1.72, 28.16], [-12.86, 0.83, 28.1], [-11.34, 5.38, 26.61], [-0.84, 4.46, 38.01], [-2.34, 3.56, 38.01], [-0.84, 2.64, 36.38], [-0.84, 4.47, 34.75], [-2.34, 3.56, 34.75], [-0.84, 2.64, 33.11], [-0.84, 4.47, 31.45], [-2.34, 3.56, 31.45], [-0.84, 2.64, 29.8], [-0.83, 4.47, 28.1], [-2.35, 3.58, 28.14], [-0.89, 2.67, 26.53], [-14.34, 1.72, 38.01], [-0.84, 0.82, 38.01], [-14.34, 5.38, 36.38], [-14.34, 1.72, 34.75], [-0.84, 0.82, 34.75], [-14.34, 5.39, 33.11], [-14.34, 1.73, 31.45], [-0.84, 0.82, 31.45], [-14.34, 5.39, 29.8], [-14.34, 1.73, 28.1], [-0.83, 0.82, 28.08], [-14.33, 5.33, 26.48], [-3.84, 4.46, 38.01], [-5.34, 3.56, 38.01], [-3.84, 2.64, 36.38], [-3.84, 4.47, 34.75], [-5.34, 3.56, 34.75], [-3.84, 2.64, 33.11], [-3.84, 4.47, 31.45], [-5.34, 3.56, 31.45], [-3.84, 2.64, 29.82], [-3.85, 4.47, 28.14], [-5.33, 3.57, 28.14], [-3.85, 2.65, 26.59], [-2.34, 1.72, 38.01], [-3.84, 0.82, 38.01], [-2.34, 5.38, 36.38], [-2.34, 1.72, 34.75], [-3.84, 0.82, 34.75], [-2.34, 5.39, 33.11], [-2.34, 1.73, 31.45], [-3.84, 0.82, 31.45], [-2.33, 5.39, 29.81], [-2.34, 1.73, 28.11], [-3.84, 0.83, 28.13], [-2.36, 5.37, 26.57], [-6.84, 4.46, 38.01], [-8.34, 3.56, 38.01], [-6.84, 2.64, 36.38], [-6.84, 4.47, 34.75], [-8.34, 3.56, 34.75], [-6.84, 2.64, 33.11], [-6.84, 4.47, 31.45], [-8.34, 3.56, 31.45], [-6.84, 2.63, 29.82], [-6.84, 4.47, 28.11], [-8.32, 3.55, 28.16], [-6.82, 2.67, 26.54], [-5.34, 1.72, 38.01], [-6.84, 0.82, 38.01], [-5.34, 5.38, 36.38], [-5.34, 1.72, 34.75], [-6.84, 0.82, 34.75], [-5.34, 5.39, 33.11], [-5.34, 1.73, 31.45], [-6.84, 0.82, 31.45], [-5.34, 5.39, 29.82], [-5.35, 1.72, 28.11], [-6.83, 0.81, 28.1], [-5.34, 5.38, 26.55], [-8.34, 1.72, 38.01], [-9.84, 0.82, 38.01], [-8.34, 5.38, 36.38], [-8.34, 1.72, 34.75], [-9.84, 0.82, 34.75], [-8.34, 5.39, 33.11], [-8.34, 1.73, 31.45], [-9.84, 0.82, 31.45], [-8.33, 5.38, 29.81], [-8.31, 1.69, 28.15], [-9.84, 0.79, 28.16], [-8.36, 5.33, 26.52]], "largest_force_eV_per_A": 0.031}, "notes_on_the_results": {"warnings": ["ZnSnF₆'s bare levels, and so the dipole, are those of its partly filled plane, and may be far from a real surface's. So may the line-up, where the crystals hardly bond.", "The Fermi level has reached r²SCAN's own conduction band, whose carriers hold it back, so the barriers are less sure. The edges are read just behind the relaxed atoms.", "The joined cell has rearranged, moving an atom of F in ZnSnF₆ by 2.6 Å, and another search could end elsewhere.", "The crystals have begun to react or mix, and the values include that. These atoms have lost at least half of their shortest bonds to their own crystal, and are bonded to the other: 6 F of ZnSnF₆ (from Sn to Ta)."]}, "run_times": ["structure search with the learned potential PET-MAD and D3 (240 atoms): 1,094 s on 16 vCPUs (AMD EPYC).", "r²SCAN+rVV10 potentials and edges of a bulk crystal in our DFT code (8 atoms): 4 s on 16 vCPUs (AMD EPYC).", "HSE06 band edges of a bulk crystal in our DFT code (8 atoms): 13 s on 16 vCPUs (AMD EPYC).", "r²SCAN+rVV10 relaxation of a slab in our DFT code, 3 runs (120 to 240 atoms): 96 to 1,165 s each on 16 vCPUs (AMD EPYC).", "r²SCAN+rVV10 single point of a slab in our DFT code, 3 runs (120 to 240 atoms): 44 to 365 s each on 16 vCPUs (AMD EPYC)."]}